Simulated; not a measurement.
{"formula": "V12Rh3Pt", "space_group": "Pmmm", "property": "orbital make-up of the electronic states", "method": {"name": "r²SCAN, with Löwdin's projections of the states", "program": "our DFT code", "known_error": "In our tests on 61 crystals, our DFT code and VASP agreed within 0.05 eV on a centre and 1 point on a share nine times in ten, but another choice of orbitals often changes a share by 10 to 60% of itself, and typically moves a centre by 0.1 eV, or by 0.3 for an early metal's d and 0.7 for a metal's p."}, "notes": ["Our DFT code projects the states on free atoms' orbitals, made orthogonal by Löwdin's method, and our own script averages over energy, so counts and shares are approximate.", "A shell's centre is the mean energy of the middle 80% of its filled states, over all its element's atoms, and its marks are the means around their 10% and 90% points. Its count includes its share of the bonds, so a formally empty shell has one too.", "Energies are from the Fermi level, and states are counted down to −12 eV, or −17 for V 3d. A shell may have gaps between its marks, so its centre is a mean and needn't be a level. Weight in a distant band can pull a mark far out, and the centre too.", "Densities of states are of both spins, and are converged to about 5%, except beside narrow peaks and in dips. Those at the Fermi level are averaged over about 0.1 eV, so beside a steep edge they take in its tail.", "The rest of the states lies in shells that aren't named, such as most elements' outer s, or in no orbital, as between the atoms. Most metals' empty p shells aren't projected on, so their neighbours' counts and shares take in part of that weight.", "These states are calculated without spin–orbit coupling, which would split Pt 5d."], "values": {"filled_shells": {"V 3d": {"electrons_per_atom": 3.9, "centre_eV": -1.91, "lower_mark_eV": -4.5, "upper_mark_eV": -0.6}, "Rh 4d": {"electrons_per_atom": 8.2, "centre_eV": -3.84, "lower_mark_eV": -4.8, "upper_mark_eV": -2.0}, "Pt 5d": {"electrons_per_atom": 8.7, "centre_eV": -5.08, "lower_mark_eV": -5.6, "upper_mark_eV": -3.1}}, "states_at_the_fermi_level_per_eV_per_atom": 0.72, "mean_states_per_eV_per_atom_in_ranges_from_the_fermi_level": {"−1.5 to 0 eV": 1.07, "−0.3 to 0 eV": 0.5, "0 to 0.3 eV": 1.42, "0 to 1.5 eV": 1.19}, "shares_at_the_fermi_level_percent": {"V 3d": 82, "Rh 4d": 8, "Pt 5d": 3, "the rest": 7}, "states_at_the_fermi_level_per_eV_per_atom_of_its_element": {"V 3d": 0.78, "Rh 4d": 0.31, "Pt 5d": 0.3}}, "structure": {"cell": {"a": 4.756, "b": 4.756, "c": 9.511}, "sites": [["V", "2m", 0, 0.2501, 0], ["V", "2n", 0, 0.2481, 0.5], ["V", "2s", 0.5, 0, 0.1246], ["V", "2s", 0.5, 0, 0.3738], ["V", "4x", 0.2492, 0.5, 0.2483], ["Rh", "1f", 0.5, 0.5, 0], ["Rh", "2q", 0, 0, 0.2499], ["Pt", "1h", 0.5, 0.5, 0.5]], "relaxed_in": "r²SCAN", "starting_structure": "a guess, made by putting other elements into another crystal's structure, and relaxing or resizing it with learned potentials"}, "ground_state": {"method": "r²SCAN", "program": "our DFT code", "energy_above_hull_meV_per_atom": 2, "magnetic_order": "none"}, "notes_on_the_results": {"notes": ["Within 1.5 eV of the Fermi level the density of states, per eV and atom and averaged over about 0.1 eV, is highest (1.97) at the lower end of that range. Within 1.5 eV of the Fermi level it is lowest (0.48) at −0.20 eV."]}, "run_times": {"this_property": ["Our DFT code, r²SCAN single point with density of states (16 atoms, 256 k-points, 1,372-point k-mesh for the density of states): 50 s on 16 vCPUs (AMD EPYC)."]}}